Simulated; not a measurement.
{"material": "Pm-3m CsPbF₃(100) on P4/nmm CaHBr(001)", "family": "junctions of semiconductors and insulators", "design": {"substrate": "CaHBr", "film": "CsPbF3", "fit": 1}, "method": "One abrupt interface between two stoichiometric slabs in vacuum, at 0 K, with the film strained to the substrate. Indices are on the axes of each space group's standard setting. Each crystal was relaxed beforehand in r²SCAN+rVV10 in VASP. The learned potential PET-MAD ranked its faces and endings, and with D3 chose the arrangement, and but for magnetic metals and some other magnets set the film's thinning and inner displacements and each slab's far face, which DFT holds as they are. r²SCAN+rVV10 in our DFT code (PAW, 480 eV, dipole correction) relaxed up to 6 Å on each side of the interface, and the same atoms of each slab alone, for up to three pairs of endings. The values are those of the pair with the highest work of separation less the cost of its two cuts, which is the potential's less what the bare slabs gain in DFT. Band edges are those of the unstrained bulk crystals in HSE06, plus any spin–orbit shift, lined up by the atoms' potentials in each slab's middle, and followed to the interface along any field there. The spin–orbit shifts of CsPbF₃ are HSE06's own, on that build. They're how far the whole zone's edges move, against the mean potential, when the coupling is turned on. The spin–orbit shifts of CaHBr are from r²SCAN in VASP.", "check_against_measurements": {"summary": "The valence offsets were compared with published measurements on 103 pairs, whatever face was measured, and the conduction offsets on 40, many of them derived from measured gaps. They were 0.91 and 0.93 eV off (root mean square). Half of the valence offsets were within 0.38 eV, but 19 missed by over 1 eV, and the worst by 3.9 eV. Sorted afterwards, those with a face that is said to be made neutral by a partly filled plane, or with a warning of a field, did no better than predicting no change, and those with a gap of over 6 eV were about 1.2 eV off. The work and the dipole are unchecked. About a fifth of the library was added after this comparison: most of its magnets, ordered alloys and semimetals, every crystal of over 24 atoms, and those with Pr, Nd or a noble gas.", "properties": {"valence offset": {"bar": "missed, with a mean error in a change of 0.92 eV, against a bar of 0.35 and 1.76 for predicting no change", "least_change_taken_as_resolved": "0.95 eV"}, "conduction offset": {"bar": "missed, with a mean error in a change of 0.70 eV, against a bar of 0.35 and 1.42 for predicting no change", "least_change_taken_as_resolved": "0.95 eV"}}}, "warnings": ["Nothing tests how far the two crystals would react in time, or whether this interface could be grown. Other faces, endings or oxygen contents can give very different values."], "caution": "Some of these results are doubtful; see the notes after them.", "substrate": {"formula": "CaHBr", "space_group": "P4/nmm", "lattice_lengths_A": [3.84, 3.84, 7.88], "face": "(001)", "cells_in_the_ending": 1, "outer_planes_before_relaxing": "Br, Ca at 1.3 Å, H₂ at 2.6 Å", "on_the_relaxed_bare_face": "each element's outermost atom lies at a depth of 0.0 Å for Br, 1.4 Å for Ca and 2.6 Å for H", "hse06_gap_eV": 5.15, "r2scan_rvv10_gap_without_spin_orbit_coupling_eV": 4.43, "spin_orbit_coupling_included": true, "bare_ionisation_energy_eV": 7.41, "bare_electron_affinity_eV": 2.26}, "film": {"formula": "CsPbF3", "space_group": "Pm-3m", "lattice_lengths_A": [4.801, 4.801, 4.801], "face": "(100)", "cells_in_the_ending": 1, "outer_planes_before_relaxing": "CsF, PbF₂ at 2.4 Å", "on_the_relaxed_bare_face": "each element's outermost atom lies at a depth of 0.0 Å for F, 0.1 Å for Cs and 2.1 Å for Pb", "note": "The lattice lengths are the unstrained crystal's, and the bare levels the strained film's.", "hse06_gap_eV": 2.59, "r2scan_rvv10_gap_without_spin_orbit_coupling_eV": 3.04, "spin_orbit_coupling_included": true, "bare_ionisation_energy_eV": 4.01, "bare_electron_affinity_eV": 1.41}, "fit": "5 cells of CsPbF₃(100) on 8 of CaHBr(001), with [02-1] along [110], in 118.0 Å² and 244 atoms; the film is strained by +1.2% and +1.2% in the plane and −0.4% along its normal", "values": {"valence_offset_eV": 3.29, "conduction_offset_eV": 0.73, "work_of_separation_J_per_m2": 0.17, "shortest_distance_across_A": 3.42, "interface_dipole_eV": -0.12, "alignment": "staggered (type II), with the lower conduction edge in CaHBr and the higher valence edge in CsPbF₃"}, "standard_errors": {}, "definitions": {"valence_offset_eV": "The film's valence edge less the substrate's.", "conduction_offset_eV": "The film's conduction edge less the substrate's.", "work_of_separation_J_per_m2": "The energy to part the interface into two relaxed slabs, with the film still strained.", "shortest_distance_across_A": "The shortest distance between an atom of the substrate and one of the film.", "interface_dipole_eV": "How far joining raises the film's levels against the substrate's, from where a common vacuum level puts them."}, "search": ["the learned potential PET-MAD, with D3's dispersion, relaxed 32 placings of 2 pairs of endings, and has a work of separation of 0.20 J/m² for this one", "CaHBr ends, before relaxing and in one cell of its face, in Br, Ca at 1.3 Å, H₂ at 2.6 Å", "CsPbF₃ ends, before relaxing and in one cell of its face, in CsF, PbF₂ at 2.4 Å"], "other_endings": ["in the same DFT with CsPbF₃ ending in PbF₂, CsF at 2.4 Å, which ranks 0.03 J/m² behind: valence offset +2.89 eV, conduction offset +0.33 eV, dipole +0.16 eV and work of separation 0.15 J/m², with a bare ionisation energy of 4.68 eV for CsPbF₃ and Pb–Br nearest across (its joined cell's furthest atom, of F, moved 0.56 Å; less sure, for a field in a slab)"], "bonding": "shortest distance across 3.42 Å (F–Br, the film's atom first); contacts within 1.17 times their covalent radii and 0.7 Å of both atoms' shortest: Cs–Br 7.6 per nm² at 3.53–4.13 Å", "structure": {"cell_A": [[7.681, 7.681, 0.0], [-7.681, 7.681, 0.0], [0.0, 0.0, 53.76]], "symbols": "Br Ca H H Ca Br Br Ca H H Ca Br Br Ca H H Ca Br Br Ca H H Ca Br Br Ca H H Ca Br Br Ca H H Ca Br Br Ca H H Ca Br Br Ca H H Ca Br Br Ca H H Ca Br Br Ca H H Ca Br Br Ca H H Ca Br Br Ca H H Ca Br Br Ca H H Ca Br Br Ca H H Ca Br Br Ca H H Ca Br Br Ca H H Ca Br Br Ca H H Ca Br Br Ca H H Ca Br Br Ca H H Ca Br Br Ca H H Ca Br Br Ca H H Ca Br Br Ca H H Ca Br Br Ca H H Ca Br Br Ca H H Ca Br Pb F F Cs F Pb F F Cs F Pb F F Cs F Pb F F Cs F Pb F F Cs F Pb F F Cs F Pb F F Cs F Pb F F Cs F Pb F F Cs F Pb F F Cs F Pb F F Cs F Pb F F Cs F Pb F F Cs F Pb F F Cs F Pb F F Cs F Pb F F Cs F Pb F F Cs F Pb F F Cs F Pb F F Cs F Pb F F Cs F", "substrate_atoms": 144, "positions_from_the_learned_potential_A": [[-1.92, 3.84, 6.57], [-3.84, 5.76, 7.93], [-3.84, 3.84, 9.21], [-1.93, 5.76, 9.21], [-1.93, 3.84, 10.51], [-3.84, 5.76, 11.81], [-1.92, 3.84, 14.48], [-3.84, 5.76, 15.79], [-3.84, 3.84, 17.08], [-1.92, 5.76, 17.08], [-1.92, 3.84, 18.38], [-3.84, 5.76, 19.69], [-1.92, 3.84, 22.36], [-3.84, 5.75, 23.65], [-3.84, 3.85, 24.98], [-1.92, 5.76, 24.96], [-1.91, 3.85, 26.27], [-3.84, 5.77, 27.59], [-1.92, 7.69, 6.57], [-3.84, 9.6, 7.93], [-3.84, 7.68, 9.21], [-1.93, 9.6, 9.21], [-1.93, 7.68, 10.51], [-3.84, 9.6, 11.81], [-1.92, 7.68, 14.48], [-3.84, 9.6, 15.79], [-3.84, 7.68, 17.08], [-1.92, 9.6, 17.08], [-1.92, 7.68, 18.38], [-3.84, 9.6, 19.69], [-1.92, 7.68, 22.36], [-3.84, 9.6, 23.63], [-3.84, 7.68, 24.94], [-1.92, 9.6, 24.94], [-1.92, 7.69, 26.21], [-3.82, 9.59, 27.59], [-5.76, 7.69, 6.57], [-0.0, 1.92, 7.93], [-0.0, 0.0, 9.21], [1.91, 1.92, 9.21], [-5.77, 7.68, 10.51], [0.0, 1.92, 11.81], [-5.76, 7.68, 14.48], [0.0, 1.92, 15.79], [0.0, 0.0, 17.08], [1.92, 1.92, 17.08], [-5.76, 7.68, 18.38], [0.0, 1.92, 19.69], [-5.76, 7.68, 22.36], [-0.01, 1.92, 23.65], [-0.0, 15.35, 24.97], [-5.76, 9.6, 24.95], [-5.75, 7.69, 26.21], [0.02, 1.92, 27.58], [1.92, 3.84, 6.57], [-0.0, 5.76, 7.93], [-0.0, 3.84, 9.21], [1.91, 5.76, 9.21], [1.91, 3.84, 10.51], [-0.0, 5.76, 11.81], [1.92, 3.84, 14.48], [-0.0, 5.76, 15.79], [0.0, 3.84, 17.08], [1.92, 5.76, 17.08], [1.92, 3.84, 18.38], [-0.0, 5.76, 19.69], [1.92, 3.84, 22.36], [-0.0, 5.76, 23.65], [-0.0, 3.84, 24.96], [1.91, 5.76, 24.96], [1.93, 3.83, 26.21], [-0.0, 5.76, 27.6], [1.92, 7.69, 6.57], [-0.0, 9.6, 7.93], [-0.0, 7.68, 9.21], [1.91, 9.6, 9.21], [1.91, 7.68, 10.51], [-0.0, 9.6, 11.81], [1.92, 7.68, 14.48], [-0.0, 9.6, 15.79], [0.0, 7.68, 17.08], [1.92, 9.6, 17.08], [1.92, 7.68, 18.38], [-0.0, 9.6, 19.69], [1.92, 7.68, 22.36], [0.0, 9.61, 23.64], [-0.0, 7.68, 24.95], [1.91, 9.61, 24.97], [1.91, 7.67, 26.24], [-0.01, 9.6, 27.58], [1.92, 11.53, 6.57], [-0.0, 13.44, 7.93], [-0.0, 11.52, 9.21], [1.91, 13.44, 9.21], [1.91, 11.52, 10.51], [0.0, 13.44, 11.81], [1.92, 11.52, 14.48], [0.0, 13.44, 15.79], [-0.0, 11.52, 17.08], [1.92, 13.44, 17.08], [1.92, 11.52, 18.38], [0.0, 13.44, 19.69], [1.92, 11.52, 22.36], [-0.0, 13.44, 23.65], [0.0, 11.53, 24.96], [1.92, 13.44, 24.97], [1.91, 11.53, 26.27], [-0.01, 13.44, 27.62], [-1.92, 11.53, 6.57], [3.84, 5.76, 7.93], [3.84, 3.84, 9.21], [5.75, 5.76, 9.21], [-1.93, 11.52, 10.51], [3.84, 5.76, 11.81], [-1.92, 11.52, 14.48], [3.84, 5.76, 15.79], [3.84, 3.84, 17.08], [5.76, 5.76, 17.08], [-1.92, 11.52, 18.38], [3.84, 5.76, 19.69], [-1.92, 11.52, 22.36], [3.84, 5.76, 23.64], [-3.84, 11.52, 24.94], [5.76, 5.76, 24.96], [-1.93, 11.52, 26.2], [3.82, 5.73, 27.6], [5.76, 7.69, 6.57], [3.84, 9.6, 7.93], [3.84, 7.68, 9.21], [5.75, 9.6, 9.21], [5.75, 7.68, 10.51], [3.84, 9.6, 11.81], [5.76, 7.68, 14.48], [3.84, 9.6, 15.79], [3.84, 7.68, 17.08], [-1.92, 1.92, 17.08], [5.76, 7.68, 18.38], [3.84, 9.6, 19.69], [5.76, 7.68, 22.36], [3.84, 9.6, 23.68], [3.84, 7.67, 24.97], [-1.92, 1.92, 24.98], [5.76, 7.67, 26.27], [3.83, 9.59, 27.53], [0.63, 8.17, 47.19], [1.39, 10.48, 46.8], [-1.64, 8.93, 46.8], [-0.9, 11.24, 44.87], [0.65, 8.17, 44.99], [0.65, 8.17, 42.52], [1.4, 10.48, 42.51], [-1.65, 8.93, 42.52], [-0.89, 11.24, 40.12], [0.64, 8.17, 40.12], [0.65, 8.17, 37.73], [1.4, 10.48, 37.73], [-1.65, 8.93, 37.73], [-0.89, 11.24, 35.34], [0.64, 8.17, 35.34], [0.67, 8.18, 32.94], [1.32, 10.58, 33.19], [-1.55, 8.88, 33.03], [-0.75, 11.15, 30.91], [0.3, 7.92, 30.62], [5.23, 6.64, 47.19], [6.0, 8.94, 46.8], [2.97, 7.39, 46.8], [3.71, 9.71, 44.87], [5.26, 6.63, 44.99], [5.26, 6.63, 42.52], [6.01, 8.94, 42.51], [2.96, 7.4, 42.52], [3.71, 9.71, 40.12], [5.25, 6.63, 40.12], [5.26, 6.63, 37.73], [6.01, 8.94, 37.73], [2.96, 7.4, 37.73], [3.71, 9.71, 35.34], [5.25, 6.63, 35.34], [5.28, 6.64, 32.89], [5.99, 8.99, 33.17], [3.08, 7.37, 33.03], [3.8, 9.79, 31.03], [5.29, 7.18, 30.6], [-0.91, 3.56, 47.19], [-0.15, 5.87, 46.8], [-3.17, 4.32, 46.8], [-2.44, 6.63, 44.87], [-0.89, 3.56, 44.99], [-0.89, 3.56, 42.52], [-0.14, 5.87, 42.51], [-3.19, 4.33, 42.52], [-2.43, 6.63, 40.12], [-0.89, 3.56, 40.12], [-0.89, 3.56, 37.73], [-0.14, 5.87, 37.73], [-3.19, 4.33, 37.73], [-2.43, 6.63, 35.34], [-0.89, 3.56, 35.34], [-0.84, 3.56, 32.95], [-0.2, 5.94, 33.14], [-3.02, 4.26, 33.26], [-2.32, 6.56, 30.92], [-1.44, 3.79, 30.64], [-3.98, 9.71, 47.19], [-3.22, 12.02, 46.8], [1.43, 2.78, 46.8], [2.17, 5.1, 44.87], [-3.96, 9.7, 44.99], [-3.96, 9.7, 42.52], [-3.21, 12.01, 42.51], [1.42, 2.79, 42.52], [2.18, 5.1, 40.12], [-3.97, 9.71, 40.12], [-3.96, 9.7, 37.73], [-3.21, 12.01, 37.73], [1.42, 2.79, 37.73], [2.18, 5.1, 35.34], [-3.97, 9.71, 35.34], [-4.06, 9.75, 32.86], [4.28, 4.42, 32.84], [1.53, 2.76, 33.47], [2.03, 5.24, 30.86], [-5.01, 10.09, 30.76], [2.16, 12.78, 47.19], [-4.76, 7.41, 46.8], [-0.1, 13.54, 46.8], [-7.05, 8.17, 44.87], [2.18, 12.78, 44.99], [2.18, 12.78, 42.52], [-4.74, 7.41, 42.51], [-0.11, 13.54, 42.52], [-7.04, 8.17, 40.12], [2.18, 12.78, 40.12], [2.18, 12.78, 37.73], [-4.74, 7.41, 37.73], [-0.11, 13.54, 37.73], [-7.04, 8.17, 35.34], [2.18, 12.78, 35.34], [2.23, 12.76, 32.89], [-4.98, 7.52, 32.89], [-0.01, 13.38, 32.95], [0.46, 0.5, 30.91], [1.93, 12.2, 30.62]], "relaxed_positions_A": [[-1.92, 3.84, 6.57], [-3.84, 5.76, 7.93], [-3.84, 3.84, 9.21], [-1.93, 5.76, 9.21], [-1.93, 3.84, 10.51], [-3.84, 5.76, 11.81], [-1.92, 3.84, 14.48], [-3.84, 5.76, 15.79], [-3.84, 3.84, 17.08], [-1.92, 5.76, 17.08], [-1.92, 3.84, 18.38], [-3.84, 5.76, 19.69], [-1.92, 3.84, 22.36], [-3.84, 5.75, 23.66], [-3.84, 3.85, 24.97], [-1.92, 5.76, 24.96], [-1.91, 3.85, 26.27], [-3.84, 5.78, 27.59], [-1.92, 7.69, 6.57], [-3.84, 9.6, 7.93], [-3.84, 7.68, 9.21], [-1.93, 9.6, 9.21], [-1.93, 7.68, 10.51], [-3.84, 9.6, 11.81], [-1.92, 7.68, 14.48], [-3.84, 9.6, 15.79], [-3.84, 7.68, 17.08], [-1.92, 9.6, 17.08], [-1.92, 7.68, 18.38], [-3.84, 9.6, 19.69], [-1.92, 7.68, 22.36], [-3.84, 9.6, 23.65], [-3.84, 7.68, 24.94], [-1.92, 9.6, 24.94], [-1.92, 7.69, 26.21], [-3.81, 9.59, 27.58], [-5.76, 7.69, 6.57], [-0.0, 1.92, 7.93], [-0.0, 0.0, 9.21], [1.91, 1.92, 9.21], [-5.77, 7.68, 10.51], [0.0, 1.92, 11.81], [-5.76, 7.68, 14.48], [0.0, 1.92, 15.79], [0.0, 0.0, 17.08], [1.92, 1.92, 17.08], [-5.76, 7.68, 18.38], [0.0, 1.92, 19.69], [-5.76, 7.68, 22.36], [-0.01, 1.92, 23.67], [-0.0, 15.36, 24.96], [-5.76, 9.6, 24.95], [-5.75, 7.68, 26.22], [0.02, 1.93, 27.57], [1.92, 3.84, 6.57], [-0.0, 5.76, 7.93], [-0.0, 3.84, 9.21], [1.91, 5.76, 9.21], [1.91, 3.84, 10.51], [0.0, 5.76, 11.81], [1.92, 3.84, 14.48], [0.0, 5.76, 15.79], [0.0, 3.84, 17.08], [1.92, 5.76, 17.08], [1.92, 3.84, 18.38], [0.0, 5.76, 19.69], [1.92, 3.84, 22.36], [-0.0, 5.76, 23.66], [-0.0, 3.84, 24.96], [1.92, 5.76, 24.95], [1.93, 3.83, 26.23], [-0.0, 5.77, 27.6], [1.92, 7.69, 6.57], [-0.0, 9.6, 7.93], [-0.0, 7.68, 9.21], [1.91, 9.6, 9.21], [1.91, 7.68, 10.51], [0.0, 9.6, 11.81], [1.92, 7.68, 14.48], [0.0, 9.6, 15.79], [0.0, 7.68, 17.08], [1.92, 9.6, 17.08], [1.92, 7.68, 18.38], [0.0, 9.6, 19.69], [1.92, 7.68, 22.36], [0.01, 9.6, 23.66], [0.0, 7.68, 24.95], [1.91, 9.61, 24.96], [1.91, 7.67, 26.23], [-0.01, 9.61, 27.57], [1.92, 11.53, 6.57], [-0.0, 13.44, 7.93], [-0.0, 11.52, 9.21], [1.91, 13.44, 9.21], [1.91, 11.52, 10.51], [0.0, 13.44, 11.81], [1.92, 11.52, 14.48], [0.0, 13.44, 15.79], [0.0, 11.52, 17.08], [1.92, 13.44, 17.08], [1.92, 11.52, 18.38], [0.0, 13.44, 19.69], [1.92, 11.52, 22.36], [0.0, 13.44, 23.66], [0.0, 11.53, 24.95], [1.92, 13.44, 24.96], [1.91, 11.53, 26.26], [-0.01, 13.45, 27.62], [-1.92, 11.53, 6.57], [3.84, 5.76, 7.93], [3.84, 3.84, 9.21], [5.75, 5.76, 9.21], [-1.93, 11.52, 10.51], [3.84, 5.76, 11.81], [-1.92, 11.52, 14.48], [3.84, 5.76, 15.79], [3.84, 3.84, 17.08], [5.76, 5.76, 17.08], [-1.92, 11.52, 18.38], [3.84, 5.76, 19.69], [-1.92, 11.52, 22.36], [3.84, 5.76, 23.66], [-3.84, 11.52, 24.94], [5.76, 5.76, 24.96], [-1.92, 11.52, 26.21], [3.83, 5.73, 27.58], [5.76, 7.69, 6.57], [3.84, 9.6, 7.93], [3.84, 7.68, 9.21], [5.75, 9.6, 9.21], [5.75, 7.68, 10.51], [3.84, 9.6, 11.81], [5.76, 7.68, 14.48], [3.84, 9.6, 15.79], [3.84, 7.68, 17.08], [-1.92, 1.92, 17.08], [5.76, 7.68, 18.38], [3.84, 9.6, 19.69], [5.76, 7.68, 22.36], [3.84, 9.6, 23.69], [3.84, 7.67, 24.96], [-1.91, 1.92, 24.97], [5.76, 7.67, 26.26], [3.83, 9.59, 27.52], [0.61, 8.18, 47.11], [1.37, 10.49, 46.72], [-1.65, 8.94, 46.73], [-0.92, 11.25, 44.8], [0.63, 8.17, 44.92], [0.63, 8.17, 42.44], [1.38, 10.48, 42.44], [-1.67, 8.94, 42.44], [-0.91, 11.25, 40.05], [0.63, 8.18, 40.05], [0.63, 8.17, 37.66], [1.38, 10.48, 37.65], [-1.67, 8.94, 37.66], [-0.91, 11.25, 35.26], [0.63, 8.18, 35.27], [0.68, 8.18, 32.9], [1.33, 10.59, 33.14], [-1.5, 8.88, 33.01], [-0.74, 11.15, 30.93], [0.23, 7.93, 30.58], [5.22, 6.64, 47.11], [5.98, 8.95, 46.72], [2.95, 7.4, 46.73], [3.69, 9.71, 44.8], [5.24, 6.64, 44.92], [5.24, 6.64, 42.44], [5.99, 8.95, 42.44], [2.94, 7.41, 42.44], [3.7, 9.71, 40.05], [5.24, 6.64, 40.05], [5.24, 6.64, 37.66], [5.99, 8.95, 37.65], [2.94, 7.41, 37.66], [3.7, 9.71, 35.26], [5.24, 6.64, 35.27], [5.29, 6.63, 32.86], [5.97, 8.99, 33.11], [3.11, 7.35, 32.99], [3.8, 9.8, 31.04], [5.24, 7.2, 30.56], [-0.93, 3.57, 47.11], [-0.17, 5.88, 46.72], [-3.19, 4.33, 46.73], [-2.45, 6.64, 44.8], [-0.9, 3.57, 44.92], [-0.91, 3.57, 42.44], [-0.15, 5.88, 42.44], [-3.2, 4.33, 42.44], [-2.45, 6.64, 40.05], [-0.91, 3.57, 40.05], [-0.91, 3.57, 37.66], [-0.15, 5.88, 37.65], [-3.2, 4.33, 37.66], [-2.45, 6.64, 35.26], [-0.91, 3.57, 35.27], [-0.83, 3.55, 32.92], [-0.2, 5.94, 33.09], [-2.99, 4.26, 33.21], [-2.3, 6.55, 30.94], [-1.46, 3.79, 30.59], [-4.0, 9.72, 47.11], [-3.24, 12.02, 46.72], [1.42, 2.79, 46.73], [2.15, 5.1, 44.8], [-3.98, 9.71, 44.92], [-3.98, 9.71, 42.44], [-3.22, 12.02, 42.44], [1.41, 2.8, 42.44], [2.16, 5.1, 40.05], [-3.98, 9.71, 40.05], [-3.98, 9.71, 37.66], [-3.22, 12.02, 37.65], [1.41, 2.8, 37.66], [2.16, 5.1, 35.26], [-3.98, 9.71, 35.27], [-4.06, 9.75, 32.83], [4.25, 4.43, 32.78], [1.56, 2.76, 33.43], [2.03, 5.23, 30.88], [-5.06, 10.09, 30.73], [2.15, 12.79, 47.11], [-4.77, 7.42, 46.72], [-0.12, 13.55, 46.73], [-7.06, 8.18, 44.8], [2.17, 12.78, 44.92], [2.17, 12.78, 42.44], [-4.76, 7.41, 42.44], [-0.13, 13.55, 42.44], [-7.06, 8.18, 40.05], [2.16, 12.79, 40.05], [2.17, 12.78, 37.66], [-4.76, 7.41, 37.65], [-0.13, 13.55, 37.66], [-7.06, 8.18, 35.26], [2.16, 12.79, 35.27], [2.24, 12.76, 32.86], [-5.02, 7.55, 32.84], [0.03, 13.37, 32.91], [0.45, 0.49, 30.91], [1.89, 12.21, 30.57]], "largest_force_eV_per_A": 0.064}, "notes_on_the_results": {"warnings": ["The slab of CsPbF₃ carries a field, by which its levels are put 0.13 eV lower at the interface than in its middle. The values are less sure for that.", "The comparison with measurements had no search of the whole zone, and took every spin–orbit shift from r²SCAN, so it doesn't test how the edges of CsPbF₃ are found here."]}, "run_times": ["structure search with the learned potential PET-MAD and D3 (244 atoms): 273 s on 16 vCPUs (Intel Xeon).", "r²SCAN+rVV10 potentials and edges of a bulk crystal in our DFT code, 2 runs (5 to 6 atoms): 5 s each on 16 vCPUs (AMD EPYC).", "HSE06 band edges of a bulk crystal in our DFT code, 2 runs (5 to 6 atoms): 5 s each on 16 vCPUs (AMD EPYC).", "r²SCAN+rVV10 relaxation of a slab in our DFT code, 5 runs (100 to 244 atoms): 37 to 1,075 s each on 16 vCPUs (AMD EPYC, Intel Xeon).", "r²SCAN+rVV10 single point of a slab in our DFT code, 5 runs (100 to 244 atoms): 27 to 261 s each on 16 vCPUs (AMD EPYC, Intel Xeon).", "HSE06 band edges of CaHBr, at listed points and over the zone, in our DFT code (6 atoms): 8 s on 16 vCPUs (Intel Xeon).", "HSE06 band edges of CsPbF₃, at listed points and over the zone, in our DFT code (5 atoms): 9 s on 16 vCPUs (AMD EPYC).", "HSE06 band edges of CsPbF₃ over the zone, without and with spin–orbit coupling, each started from r²SCAN, in our DFT code (5 atoms): 24 s on 16 vCPUs (Intel Xeon)."]}